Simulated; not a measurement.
{"material": "R-3m LaCuO₂(01-12) on F-43m LiAlSi(100)", "family": "junctions of semiconductors and insulators", "design": {"substrate": "LiAlSi", "film": "LaCuO2", "fit": 1}, "method": "One abrupt interface between two stoichiometric slabs in vacuum, at 0 K, with the film strained to the substrate. Indices are on the axes of each space group's standard setting. Each crystal was relaxed beforehand in r²SCAN+rVV10 in VASP. The learned potential PET-MAD ranked its faces and endings, and with D3 chose the arrangement, and but for magnetic metals and some other magnets set the film's thinning and inner displacements and each slab's far face, which DFT holds as they are. r²SCAN+rVV10 in our DFT code (PAW, 480 eV, dipole correction) relaxed up to 6 Å on each side of the interface, and the same atoms of each slab alone, for up to three pairs of endings. The values are those of the pair with the highest work of separation less the cost of its two cuts, which is the potential's less what the bare slabs gain in DFT. Band edges are those of the unstrained bulk crystals in HSE06, plus any spin–orbit shift from r²SCAN in VASP, lined up by the atoms' potentials in each slab's middle, and followed to the interface along any field there.", "check_against_measurements": {"summary": "The valence offsets were compared with published measurements on 103 pairs, whatever face was measured, and the conduction offsets on 40, many of them derived from measured gaps. They were 0.91 and 0.93 eV off (root mean square). Half of the valence offsets were within 0.38 eV, but 19 missed by over 1 eV, and the worst by 3.9 eV. Sorted afterwards, those with a face that is said to be made neutral by a partly filled plane, or with a warning of a field, did no better than predicting no change, and those with a gap of over 6 eV were about 1.2 eV off. The work and the dipole are unchecked. About a fifth of the library was added after this comparison: most of its magnets, ordered alloys and semimetals, every crystal of over 24 atoms, and those with Pr, Nd or a noble gas.", "properties": {"valence offset": {"bar": "missed, with a mean error in a change of 0.92 eV, against a bar of 0.35 and 1.76 for predicting no change", "least_change_taken_as_resolved": "0.95 eV"}, "conduction offset": {"bar": "missed, with a mean error in a change of 0.70 eV, against a bar of 0.35 and 1.42 for predicting no change", "least_change_taken_as_resolved": "0.95 eV"}}}, "known_limit": "Our DFT code often warns that a k-mesh, which is shifted off Γ, lacks the crystal's symmetry. For 107 bulk crystals with that warning, the HSE06 gaps were within 0.1 eV of VASP's. Its effect on the slabs is untested.", "warnings": ["Nothing tests how far the two crystals would react in time, or whether this interface could be grown. Other faces, endings or oxygen contents can give very different values."], "caution": "Some of these results are doubtful; see the notes after them.", "substrate": {"formula": "LiAlSi", "space_group": "F-43m", "lattice_lengths_A": [5.909, 5.909, 5.909], "face": "(100)", "cells_in_the_ending": 2, "outer_planes_before_relaxing": "Si, Li₂Al₂ at 1.5 Å, Si₂ at 3.0 Å", "on_the_relaxed_bare_face": "each element's outermost atom lies at a depth of 0.0 Å for Si, 1.2 Å for Li and 1.9 Å for Al", "hse06_gap_eV": 0.46, "r2scan_rvv10_gap_without_spin_orbit_coupling_eV": 0.27, "spin_orbit_coupling_included": false, "bare_ionisation_energy_eV": 5.01, "bare_electron_affinity_eV": 4.54}, "film": {"formula": "LaCuO2", "space_group": "R-3m", "lattice_lengths_A": [3.832, 3.832, 16.906], "face": "(01-12)", "cells_in_the_ending": 1, "outer_planes_before_relaxing": "O, LaCu at 0.7 Å, O at 1.3 Å", "on_the_relaxed_bare_face": "each element's outermost atom lies at a depth of 0.0 Å for O, 0.5 Å for La and 0.6 Å for Cu", "note": "The lattice lengths are the unstrained crystal's, and the bare levels the strained film's.", "hse06_gap_eV": 3.82, "r2scan_rvv10_gap_without_spin_orbit_coupling_eV": 2.72, "spin_orbit_coupling_included": true, "bare_ionisation_energy_eV": 5.34, "bare_electron_affinity_eV": 1.52}, "fit": "3 cells of LaCuO₂(01-12) on 4 of LiAlSi(100), with [01-1-1] along [001], in 69.8 Å² and 168 atoms; the film is strained by +2.8% and −2.4% in the plane and +0.3% along its normal", "values": {"valence_offset_eV": -2.6, "conduction_offset_eV": 0.76, "work_of_separation_J_per_m2": 1.69, "shortest_distance_across_A": 1.66, "interface_dipole_eV": -2.26, "alignment": "straddling (type I), with the lower conduction edge in LiAlSi and the higher valence edge in LiAlSi"}, "standard_errors": {}, "definitions": {"valence_offset_eV": "The film's valence edge less the substrate's.", "conduction_offset_eV": "The film's conduction edge less the substrate's.", "work_of_separation_J_per_m2": "The energy to part the interface into two relaxed slabs, with the film still strained.", "shortest_distance_across_A": "The shortest distance between an atom of the substrate and one of the film.", "interface_dipole_eV": "How far joining raises the film's levels against the substrate's, from where a common vacuum level puts them."}, "search": ["the learned potential PET-MAD, with D3's dispersion, relaxed 32 placings of 2 pairs of endings, and has a work of separation of 1.82 J/m² for this one", "LiAlSi(100) is made neutral by a partly filled outer plane, and ends, before relaxing and in 2 cells of its face, in Si, Li₂Al₂ at 1.5 Å, Si₂ at 3.0 Å", "LaCuO₂ ends, before relaxing and in one cell of its face, in O, LaCu at 0.7 Å, O at 1.3 Å"], "other_endings": ["in the same DFT with LiAlSi ending in LiAl, Si₂ at 1.5 Å, Li₂Al₂ at 3.0 Å, which ranks 0.35 J/m² behind: valence offset −3.00 eV, conduction offset +0.35 eV, dipole −1.80 eV and work of separation 1.31 J/m², with a bare ionisation energy of 4.14 eV for LiAlSi and O–Al nearest across (its joined cell's furthest atom, of Cu, moved 0.95 Å; less sure, for next to no gap in the joined cell, states deep in a bare slab's gap and a rearranged bare slab)"], "bonding": "shortest distance across 1.66 Å (O–Si, the film's atom first); contacts within 1.17 times their covalent radii and 0.7 Å of both atoms' shortest: O–Si 2.9 per nm² at 1.66–1.71 Å, O–Al 1.4 per nm² at 1.80 Å, O–Li 5.7 per nm² at 1.86–1.99 Å, Cu–Si 2.9 per nm² at 2.23–2.24 Å, Cu–Al 1.4 per nm² at 2.39 Å, Cu–Li 2.9 per nm² at 2.68–2.77 Å, La–Al 1.4 per nm² at 3.63 Å", "structure": {"cell_A": [[4.178, 4.178, 0.0], [-8.356, 8.356, 0.0], [0.0, 0.0, 56.0]], "symbols": "Si Li Al Li Al Si Si Li Al Li Al Si Si Li Al Li Al Si Si Li Al Li Al Si Si Li Al Li Al Si Si Li Al Li Al Si Si Li Al Li Al Si Si Li Al Li Al Si Si Li Al Li Al Si Si Li Al Li Al Si Si Li Al Li Al Si Si Li Al Li Al Si Si Li Al Li Al Si Si Li Al Li Al Si Si Li Al Li Al Si Si Li Al Li Al Si O La Cu O O La Cu O O La Cu O O La Cu O O La Cu O O La Cu O O La Cu O O La Cu O O La Cu O O La Cu O O La Cu O O La Cu O O La Cu O O La Cu O O La Cu O O La Cu O O La Cu O O La Cu O", "substrate_atoms": 96, "positions_from_the_learned_potential_A": [[-0.01, 6.27, 7.39], [1.83, 2.09, 8.68], [-0.0, 4.77, 9.22], [-1.83, 2.09, 8.66], [-0.0, 7.76, 9.22], [-2.09, 4.18, 10.51], [2.09, 4.18, 10.51], [-0.0, 0.03, 12.01], [2.09, 6.27, 11.95], [-0.0, 4.15, 12.01], [-6.27, 10.44, 11.95], [0.0, 6.27, 13.46], [0.0, 2.09, 13.46], [-2.09, 6.27, 14.93], [0.0, 4.18, 14.93], [-2.09, 2.09, 14.93], [-4.18, 4.18, 14.93], [-2.09, 4.18, 16.41], [2.09, 4.18, 16.41], [-4.18, 4.18, 17.89], [-2.09, 2.09, 17.89], [0.0, 4.18, 17.89], [2.09, 2.09, 17.89], [0.0, 6.27, 19.37], [0.0, 2.09, 19.37], [2.09, 2.09, 20.84], [-0.0, 4.18, 20.84], [-2.09, 2.09, 20.84], [-0.0, 0.0, 20.84], [-2.09, 4.18, 22.32], [2.09, 4.18, 22.32], [-4.18, 4.18, 23.8], [-2.09, 2.09, 23.8], [0.0, 4.18, 23.8], [-2.09, 6.27, 23.8], [0.0, 6.27, 25.27], [-0.0, 2.09, 25.27], [-2.05, 6.26, 26.69], [0.02, 4.18, 26.79], [-2.1, 2.1, 26.76], [4.17, 4.18, 26.74], [-2.09, 4.18, 28.26], [2.13, 4.21, 28.23], [-4.11, 12.17, 29.96], [-1.96, 2.08, 29.76], [-0.09, 4.68, 29.9], [2.02, 2.09, 29.55], [0.15, 1.98, 31.19], [-4.19, 10.45, 7.39], [-2.35, 6.26, 8.68], [-4.18, 8.95, 9.22], [-6.01, 6.26, 8.66], [-4.18, 11.94, 9.22], [-6.27, 8.36, 10.51], [-2.09, 8.36, 10.51], [-4.18, 4.21, 12.01], [-2.09, 10.45, 11.95], [-4.18, 8.33, 12.01], [-2.09, 6.26, 11.95], [-4.18, 10.45, 13.46], [-4.18, 6.27, 13.46], [2.09, 2.09, 14.93], [-4.18, 8.36, 14.93], [-6.27, 6.27, 14.93], [-4.18, 12.53, 14.93], [-6.27, 8.36, 16.41], [-2.09, 8.36, 16.41], [-4.18, 12.53, 17.89], [-6.27, 6.27, 17.89], [-4.18, 8.36, 17.89], [-2.09, 6.27, 17.89], [-4.18, 10.45, 19.37], [-4.18, 6.27, 19.37], [-2.09, 6.27, 20.84], [-4.18, 8.36, 20.84], [-6.27, 6.27, 20.84], [-4.18, 4.18, 20.84], [-6.27, 8.36, 22.32], [-2.09, 8.36, 22.32], [0.0, 0.0, 23.8], [-6.27, 6.27, 23.8], [-4.18, 8.36, 23.8], [-6.27, 10.45, 23.8], [-4.18, 10.45, 25.27], [-4.18, 6.27, 25.27], [2.09, 2.12, 26.73], [-4.19, 8.36, 26.76], [-2.11, 10.46, 26.69], [-4.16, 4.17, 26.75], [-6.29, 8.37, 28.17], [-2.08, 8.37, 28.19], [0.11, 7.8, 29.95], [-5.92, 6.3, 29.46], [-4.16, 8.81, 29.93], [-2.79, 6.32, 29.33], [-4.27, 6.17, 31.26], [-4.12, 9.66, 48.61], [-4.71, 11.86, 48.1], [-5.3, 8.49, 47.99], [-0.93, 1.71, 47.45], [-4.75, 11.82, 45.77], [-6.6, 7.19, 45.08], [-5.92, 10.65, 45.08], [-7.09, 9.49, 44.39], [-6.7, 7.09, 42.66], [-7.18, 9.4, 41.98], [-3.7, 10.1, 41.98], [0.69, 3.36, 41.31], [-7.25, 9.31, 39.56], [-4.95, 8.85, 38.88], [-4.25, 12.33, 38.88], [-5.44, 11.16, 38.21], [-4.87, 8.88, 36.46], [-5.47, 11.13, 35.82], [-6.08, 7.73, 35.88], [2.33, 5.06, 34.98], [-5.33, 11.04, 33.42], [-2.98, 11.02, 32.93], [-5.57, 10.06, 31.75], [0.17, 0.36, 31.72], [1.45, 4.09, 48.61], [0.86, 6.29, 48.1], [0.27, 2.92, 47.99], [-3.72, 4.5, 47.45], [0.82, 6.25, 45.77], [-1.03, 1.62, 45.08], [-0.35, 5.08, 45.08], [-1.52, 3.92, 44.39], [-1.13, 1.51, 42.66], [-1.61, 3.83, 41.98], [1.87, 4.53, 41.98], [-2.09, 6.15, 41.31], [-1.68, 3.74, 39.56], [0.62, 3.27, 38.88], [1.32, 6.76, 38.88], [0.14, 5.59, 38.21], [0.54, 3.18, 36.43], [0.06, 5.51, 35.85], [-0.64, 2.07, 35.64], [-0.36, 7.73, 34.9], [-0.25, 5.09, 33.51], [2.06, 4.7, 32.71], [-0.61, 3.48, 32.64], [0.73, 6.09, 30.76], [-1.33, 6.88, 48.61], [-1.92, 9.08, 48.1], [-2.51, 5.7, 47.99], [-6.5, 7.28, 47.45], [-1.96, 9.04, 45.77], [-3.81, 4.4, 45.08], [-3.13, 7.87, 45.08], [-4.3, 6.7, 44.39], [-3.91, 4.3, 42.66], [-4.39, 6.62, 41.98], [-0.91, 7.31, 41.98], [-4.88, 8.93, 41.31], [-4.47, 6.53, 39.56], [-2.17, 6.06, 38.88], [-1.47, 9.54, 38.88], [-2.65, 8.38, 38.21], [-2.3, 6.02, 36.38], [-2.59, 8.44, 35.83], [-3.42, 4.8, 35.63], [-3.13, 10.8, 35.26], [-2.66, 8.75, 33.4], [-1.03, 7.12, 32.69], [-4.09, 7.98, 32.47], [-4.11, 4.56, 31.59]], "relaxed_positions_A": [[-0.01, 6.27, 7.39], [1.83, 2.09, 8.68], [-0.0, 4.77, 9.22], [-1.83, 2.09, 8.66], [-0.0, 7.76, 9.22], [-2.09, 4.18, 10.51], [2.09, 4.18, 10.51], [-0.0, 0.03, 12.01], [2.09, 6.27, 11.95], [-0.0, 4.15, 12.01], [-6.27, 10.44, 11.95], [0.0, 6.27, 13.46], [0.0, 2.09, 13.46], [-2.09, 6.27, 14.93], [0.0, 4.18, 14.93], [-2.09, 2.09, 14.93], [-4.18, 4.18, 14.93], [-2.09, 4.18, 16.41], [2.09, 4.18, 16.41], [-4.18, 4.18, 17.89], [-2.09, 2.09, 17.89], [0.0, 4.18, 17.89], [2.09, 2.09, 17.89], [0.0, 6.27, 19.37], [0.0, 2.09, 19.37], [2.09, 2.09, 20.84], [0.0, 4.18, 20.84], [-2.09, 2.09, 20.84], [0.0, 0.0, 20.84], [-2.09, 4.18, 22.32], [2.09, 4.18, 22.32], [-4.18, 4.18, 23.8], [-2.09, 2.09, 23.8], [0.0, 4.18, 23.8], [-2.09, 6.27, 23.8], [0.0, 6.27, 25.27], [0.0, 2.09, 25.27], [-2.07, 6.27, 26.7], [0.01, 4.18, 26.79], [-2.1, 2.09, 26.76], [4.19, 4.18, 26.74], [-2.11, 4.18, 28.27], [2.13, 4.19, 28.26], [-4.1, 12.21, 29.93], [-1.94, 2.1, 29.73], [-0.08, 4.69, 29.89], [2.01, 2.08, 29.58], [0.14, 2.01, 31.28], [-4.19, 10.45, 7.39], [-2.35, 6.26, 8.68], [-4.18, 8.95, 9.22], [-6.01, 6.26, 8.66], [-4.18, 11.94, 9.22], [-6.27, 8.36, 10.51], [-2.09, 8.36, 10.51], [-4.18, 4.21, 12.01], [-2.09, 10.45, 11.95], [-4.18, 8.33, 12.01], [-2.09, 6.26, 11.95], [-4.18, 10.45, 13.46], [-4.18, 6.27, 13.46], [2.09, 2.09, 14.93], [-4.18, 8.36, 14.93], [-6.27, 6.27, 14.93], [-4.18, 12.53, 14.93], [-6.27, 8.36, 16.41], [-2.09, 8.36, 16.41], [-4.18, 12.53, 17.89], [-6.27, 6.27, 17.89], [-4.18, 8.36, 17.89], [-2.09, 6.27, 17.89], [-4.18, 10.45, 19.37], [-4.18, 6.27, 19.37], [-2.09, 6.27, 20.84], [-4.18, 8.36, 20.84], [-6.27, 6.27, 20.84], [-4.18, 4.18, 20.84], [-6.27, 8.36, 22.32], [-2.09, 8.36, 22.32], [0.0, 0.0, 23.8], [-6.27, 6.27, 23.8], [-4.18, 8.36, 23.8], [-6.27, 10.45, 23.8], [-4.18, 10.45, 25.27], [-4.18, 6.27, 25.27], [2.1, 2.11, 26.72], [-4.17, 8.37, 26.76], [-2.09, 10.45, 26.71], [-4.18, 4.16, 26.76], [-6.27, 8.37, 28.19], [-2.07, 8.37, 28.22], [0.11, 7.76, 30.03], [-6.01, 6.28, 29.53], [-4.2, 8.76, 29.96], [-2.77, 6.32, 29.4], [-4.3, 6.17, 31.32], [-4.1, 9.82, 48.68], [-4.68, 12.02, 48.17], [-5.27, 8.65, 48.06], [-0.91, 1.87, 47.52], [-4.72, 11.98, 45.84], [-6.58, 7.35, 45.15], [-5.9, 10.81, 45.15], [-7.07, 9.65, 44.46], [-6.67, 7.25, 42.72], [-7.16, 9.56, 42.05], [-3.67, 10.26, 42.05], [0.71, 3.52, 41.37], [-7.23, 9.47, 39.62], [-4.93, 9.01, 38.95], [-4.23, 12.49, 38.95], [-5.41, 11.32, 38.28], [-4.95, 8.96, 36.54], [-5.51, 11.22, 35.84], [-6.14, 7.8, 35.92], [2.3, 5.19, 35.04], [-5.46, 11.12, 33.49], [-3.1, 10.97, 32.89], [-5.76, 10.03, 31.86], [0.09, 0.36, 31.72], [1.48, 4.25, 48.68], [0.89, 6.45, 48.17], [0.3, 3.08, 48.06], [-3.69, 4.66, 47.52], [0.85, 6.41, 45.84], [-1.0, 1.78, 45.15], [-0.33, 5.24, 45.15], [-1.5, 4.08, 44.46], [-1.1, 1.67, 42.72], [-1.59, 3.99, 42.05], [1.9, 4.69, 42.05], [-2.07, 6.31, 41.37], [-1.66, 3.9, 39.62], [0.64, 3.43, 38.95], [1.34, 6.92, 38.95], [0.16, 5.75, 38.28], [0.5, 3.26, 36.52], [0.02, 5.61, 35.88], [-0.68, 2.18, 35.7], [-0.42, 7.81, 35.0], [-0.33, 5.13, 33.58], [2.01, 4.78, 32.73], [-0.62, 3.45, 32.82], [0.8, 6.06, 30.79], [-1.31, 7.04, 48.68], [-1.9, 9.24, 48.17], [-2.49, 5.86, 48.06], [-6.48, 7.44, 47.52], [-1.94, 9.2, 45.84], [-3.79, 4.56, 45.15], [-3.11, 8.03, 45.15], [-4.28, 6.86, 44.46], [-3.89, 4.46, 42.72], [-4.37, 6.78, 42.05], [-0.89, 7.47, 42.05], [-4.86, 9.09, 41.37], [-4.44, 6.69, 39.62], [-2.14, 6.22, 38.95], [-1.45, 9.7, 38.95], [-2.63, 8.54, 38.28], [-2.36, 6.08, 36.47], [-2.66, 8.51, 35.85], [-3.47, 4.86, 35.73], [-3.16, 10.86, 35.27], [-2.78, 8.69, 33.47], [-1.18, 7.14, 32.72], [-4.33, 8.04, 32.53], [-4.19, 4.54, 31.65]], "largest_force_eV_per_A": 0.066}, "notes_on_the_results": {"warnings": ["Alone, the slab of LiAlSi has states deep in its gap, as a face that isn't fully reconstructed does. Its bare levels, the dipole and the work may therefore be far from a real surface's, and so may the line-up where the crystals hardly bond.", "The joined cell has next to no gap in r²SCAN, so the offsets depend on how the states there are filled.", "The joined cell has rearranged, moving an atom of O in LaCuO₂ by 2.1 Å, and another search could end elsewhere.", "The crystals have begun to react or mix, and the values include that. These atoms have lost at least half of their shortest bonds to their own crystal, and are bonded to the other: 1 Cu of LaCuO₂ (from O to Al), 2 O of LaCuO₂ (from Cu to Si), 2 Cu of LaCuO₂ (from O to Si) and 1 O of LaCuO₂ (from Cu to Al)."]}, "run_times": ["structure search with the learned potential PET-MAD and D3 (168 atoms): 395 s on 16 vCPUs (AMD EPYC).", "r²SCAN+rVV10 potentials and edges of a bulk crystal in our DFT code, 2 runs (3 to 4 atoms): 9 s each on 16 vCPUs (Intel Xeon).", "HSE06 band edges of a bulk crystal in our DFT code, 2 runs (3 to 4 atoms): 5 to 7 s each on 16 vCPUs (AMD EPYC).", "r²SCAN+rVV10 relaxation of a slab in our DFT code, 5 runs (72 to 168 atoms): 63 to 1,334 s each on 16 vCPUs (AMD EPYC, Intel Xeon).", "r²SCAN+rVV10 single point of a slab in our DFT code, 5 runs (72 to 168 atoms): 23 to 197 s each on 16 vCPUs (AMD EPYC, Intel Xeon)."]}